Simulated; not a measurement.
{"property": "how strain changes a point defect's energies", "host": "bixbyite In2O3", "formula": "In2O3", "defect": "Sn on a site of In", "symbol": "Sn_In", "method": "Plane-wave PAW DFT, in a supercell of 160 sites with one k-point away from Γ, Gaussian smearing of 0.01 eV and no symmetry, at 0 K and without vibrations, dispersion or spin–orbit coupling. Each charge starts from its own lowest site, structure and spin, which a search of many sites, rebonded shapes and random moves had found in r²SCAN and HSE06, without strain and with an older build. HSE06 relaxed the atoms to 0.005 eV/Å without strain, and to 0.01 at each strain of the series. DD-r²SCAN and r²SCAN each moved the atoms again, without strain. Each method has its own lattice and elastic constants, and its cutoff's middle is 510 eV in HSE06, 570 eV in DD-r²SCAN and 570 eV in r²SCAN. DD-r²SCAN is a dielectric-dependent global hybrid on r²SCAN, whose 23.2% of exact exchange is the inverse of r²SCAN's optical permittivity. Each relaxed cell was searched for lower electronic states. A strained one starts from the unstrained structure and magnetic order, so another form may come lower under strain. Dipoles come from the stress less the perfect supercell's, averaged over the defect's own symmetry. Charged formation energies have Kumagai and Oba's correction, with r²SCAN's static permittivity and its slope in the strain. Their dipoles take the band edge's own slope, in place of the program's estimated offset.", "known_error": "Against measurements, and as a share of their mean size, HSE06 missed the volumes of 12 dopants in Si, Ge, GaAs and diamond by 20% on average, the pressure shifts of 16 levels in Si, Ge, GaAs and InP by 19%, and the traceless dipoles of 6 defects in Si and diamond by 26%, with every clear sign right. Most of those levels' shifts are largely the band's own. No other host was checked, and so no oxide or nitride.", "definitions": "Strain and stress are positive in tension. The conventional cell's a lies along x and its b in the plane of x and y, and tensors are listed as xx, yy, zz, yz, xz and xy. The elastic dipole is minus the formation energy's slope in the strain, with the atoms' chemical potentials fixed. The relaxation volume is that energy's slope in the pressure, where 1 Å³ is 6.24 meV/GPa. It's the crystal's change of volume at a fixed number of sites. An atom's listed neighbours are only its nearest, and may leave out bonds that are over about a tenth longer. A charged defect's values depend on where its electrons go, and have the Fermi level tied to the valence band's top unless they name the conduction band. Where a strain splits either edge, dipoles and slopes take its mean, while the series takes the highest valence state and the lowest conduction one. Under biaxial strain the crystal is a film on the named plane with a free face, and under uniaxial stress a bar along the named direction with free sides, both by linear elasticity. Slopes are for the printed orientation under each equivalent plane or direction. The series takes at each sign the one that lowers the energy most, as if the defect could turn. The values hold only for the printed form and its copies under the host's symmetry. Any form on an unlike site or along an unlike bond wasn't strained, though it can lie close in energy and have slopes of the other sign.", "notes": [], "host_crystal": {"space_group": "Ia-3", "a_b_c_Å": {"HSE06": [10.139, 10.139, 10.139], "DD-r²SCAN": [10.079, 10.079, 10.079], "r²SCAN": [10.157, 10.157, 10.157]}, "volume_per_atom_Å3": {"HSE06": 13.03, "DD-r²SCAN": 12.8, "r²SCAN": 13.1}, "bulk_modulus_GPa": {"HSE06": 171, "DD-r²SCAN": 186, "r²SCAN": 169}, "elastic_constants_in_HSE06_GPa": {"C11": 260, "C12": 127, "C44": 67}, "band_gap_eV": {"HSE06": 2.64, "DD-r²SCAN": 3.67, "r²SCAN": 1.67}, "gap_under_pressure_meV_per_GPa": {"HSE06": 37.1, "DD-r²SCAN": 35.6, "r²SCAN": 33.7}, "dipole_to_add_per_unit_charge_for_the_conduction_band_in_HSE06_eV": [6.3, 6.3, 6.3, 0.0, 0.0, 0.0]}, "states": [{"charge": 1, "net_spin_μB": 0, "structure_in_HSE06": {"point_group_within_0.1_Å": "-3", "in_words": "One Sn has 6 O at 2.08 Å, and lies on a site of In, which in the perfect crystal has 6 neighbours at a mean 2.18 Å.", "nearest_atoms_Å": ["Sn 0.00 0.00 0.00", "O -0.89 -1.30 -1.36", "O 0.89 1.30 1.36", "O 1.30 -1.36 0.89", "O 1.36 0.89 -1.30", "O -1.36 -0.89 1.30", "O -1.30 1.36 -0.89"]}, "Bader_charges_and_volumes_in_HSE06": "Sn +2.56 e and 10.3 Å³; the perfect host's In +1.97 e and 12.1 Å³; the perfect host's O -1.32 e and 13.6 Å³", "elastic_dipole_eV": {"HSE06": [-2.1, -2.1, -2.1, 0.7, -0.7, -0.7], "DD-r²SCAN": [-2.3, -2.3, -2.3, 0.6, -0.6, -0.6], "r²SCAN": [-1.8, -1.8, -1.8, 0.6, -0.6, -0.6]}, "relaxation_volume_Å3": {"HSE06": -2.0, "DD-r²SCAN": -2.0, "r²SCAN": -1.7}, "relaxation_volume_with_the_Fermi_level_at_the_conduction_band_Å3": {"HSE06": 4.0, "DD-r²SCAN": 3.7, "r²SCAN": 3.7}, "slopes_of_the_formation_energy": {"meV_per_%_of_biaxial_strain": {"(0 0 1), (0 1 0), (1 0 0)": {"HSE06": 22, "DD-r²SCAN": 23, "r²SCAN": 18}}, "meV_per_%_of_strain_under_uniaxial_stress": {"[1 1 0], [1 0 1], [0 1 -1]": {"HSE06": 17, "DD-r²SCAN": 16, "r²SCAN": 14}, "[1 -1 0], [1 0 -1], [0 1 1]": {"HSE06": -2, "DD-r²SCAN": 0, "r²SCAN": -2}}}}], "agreement_of_the_methods": "Each of the defect's volumes and slopes has 3 methods. Of the 4 that aren't close to zero, they agree on every sign, and their range is a median 15% of the largest size.", "series_in_HSE06": {"hydrostatic_pressure": {"volume_change_%": [-1.5, 0.0, 1.5], "pressure_GPa": [2.66, 0.0, -2.47], "band_gap_eV": [2.734, 2.637, 2.543], "charge_+1": {"change_in_formation_energy_meV": [-32, 0, 31], "the_same_at_the_conduction_band_meV": [65, 0, -64], "mean_distance_from_Sn_to_its_6_nearest_O_Å": [2.075, 2.083, 2.091]}}, "biaxial_strain_on_(0 0 1)_unless_another_is_named": {"strain_%": [-2.0, -1.0, 0.0, 1.0, 2.0], "stress_GPa": [-5.54, -2.7, 0.0, 2.56, 4.99], "volume_change_per_unit_strain": 1.02, "band_gap_eV": [2.72, 2.685, 2.637, 2.558, 2.467], "rise_of_the_valence_top_beyond_its_mean_slope_meV": [38, 15, 0, 13, 33], "charge_+1": {"change_in_formation_energy_meV": [-3, -6, 0, 34, 77], "the_same_at_the_conduction_band_meV": [80, 42, 0, -45, -94], "mean_distance_from_Sn_to_its_6_nearest_O_Å": [2.073, 2.078, 2.083, 2.089, 2.094]}}, "uniaxial_stress_along_[1 1 0]_unless_another_is_named": {"strain_%": [-1.0, 0.0, 1.0], "stress_GPa": [-1.81, 0.0, 1.74], "volume_change_per_unit_strain": 0.35, "band_gap_eV": [2.654, 2.637, 2.612], "rise_of_the_valence_top_beyond_its_mean_slope_meV": [5, 0, 3], "charge_+1": {"direction": ["[1 1 0]", null, "[1 -1 0]"], "change_in_formation_energy_meV": [-11, 0, 1], "the_same_at_the_conduction_band_meV": [6, 0, -25], "mean_distance_from_Sn_to_its_6_nearest_O_Å": [2.081, 2.083, 2.085]}}}, "run_times": ["HSE06 relaxation and search for lower states of the perfect supercell, in the DFT code (160 atoms): 33 s on one H200.", "HSE06 relaxation and search for lower states, in the DFT code (160 atoms): 30 s on one H200.", "HSE06 relaxations and searches for lower states under strain of the perfect supercell, in the DFT code (160 atoms): 53 s on one H100.", "HSE06 relaxations and searches for lower states under strain of the perfect supercell, in the DFT code, 3 runs (160 atoms): 62 to 116 s each on one H200.", "HSE06 relaxations and searches for lower states under strain, in the DFT code (160 atoms): 200 s on one H200.", "DD-r²SCAN relaxation and search for lower states of the perfect supercell, in the DFT code (160 atoms): 50 s on one H100.", "DD-r²SCAN relaxation and search for lower states, in the DFT code (160 atoms): 39 s on one H200.", "r²SCAN relaxation and search for lower states of the perfect supercell, in the DFT code (160 atoms): 91 s on 16 vCPUs (AMD EPYC).", "r²SCAN relaxation and search for lower states, in the DFT code (160 atoms): 75 s on 16 vCPUs (AMD EPYC)."]}